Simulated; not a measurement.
{"series": "Pd clusters on Ru(0001), with a full layer of H in fcc hollows", "what_changes": "the number of atoms", "about": "These values are gathered from the members' own records, and the series may have further members that aren't given here. A pair of members is compared in the methods that have both. The methods disagree on it if two put it in opposite orders, each by more than any stated margin, and it's otherwise too close to tell if one is within that margin. Signs are counted likewise. A percentage is null where the mean size is within the margin. Agreement between methods doesn't show that they're right.", "quantities": [{"quantity": "energy per atom over the bulk metal, in eV", "methods_and_checks": ["Slab DFT in our DFT code, on the lowest flat and heaped clusters that a search with learned potentials and DFT found. Each semilocal method relaxed those, and any hybrid's or VASP's values are single points. A positive binding is a gain. One that breaks or much stretches a bond of the slab counts as reacted, and is used only where no other was found, or where most clusters react. A cluster is heaped if an atom sits on top of others, or stands over 1.2 Å above one and clearly further from the slab, so an upright one counts. Any other is called flat, and can be tilted, puckered or even three-dimensional. Either may be a saddle. This method missed our own marks against measurements. In r²SCAN+rVV10, dimers' binding on metals had a median error of 47% (0.09 eV; always guessing the measured median gives 34%), too strong in 6 of 14, with the right sign in 10 of 11 changes over 0.1 eV. Lone atoms' binding, nearly all on metals, had a median error of 26% (0.53 eV; always guessing the measured median gives 15%), too strong in 21 of 26, with the right sign in 48 of 62 changes over 0.1 eV. Whether the flat cluster of six is the lower gave the observed wetting in 50 of 59 pairs, and wrongly said 'wets' in 9 and 'does not wet' in 0, while guessing that metals alone are wetted gets 50. No nitride, silica or passivated face was among these. The search can miss a form's lowest cluster, and the slab, its mesh or a sheet's cell can be too small. A search of twice the effort from another seed, on 25 random pairs whose surface mostly stays intact, ended over 0.1 eV lower for 8 of 129 structures and as much higher for 1 (by at most 1.2 eV, or 11% of that one's binding against free atoms). It found 6 forms that the first hadn't, and missed 3. With a denser mesh (and a metal one layer thicker) or a wider sheet, the binding per atom of 12 clusters of four against free atoms moved by at most 0.09 eV (2%). Heaped less flat moved by at most 0.11 eV (10% of its mean size), but for one case whose new search missed the lowest heap, by 2.0 eV."], "members": [{"member": "2 atoms", "note": "The surface reacts, and a lower structure may well have been missed.", "r²SCAN+rVV10": 0.69, "RPBE": 0.44, "PBEsol": 0.66}, {"member": "3 atoms", "note": "The surface reacts, and a lower structure may well have been missed.", "r²SCAN+rVV10": 0.5, "RPBE": 0.31, "PBEsol": 0.44}], "agreement": {"margin": 0.04, "all methods": {"on_each_member's_sign": {"agree": 2, "disagree": 0}, "on_each_pair's_order": {"agree": 1, "disagree": 0}}, "RPBE against r²SCAN+rVV10": {"on_each_member's_sign": {"agree": 2, "disagree": 0}, "on_each_pair's_order": {"agree": 1, "disagree": 0}, "mean_difference": -0.22, "mean_absolute_difference_as_percent_of_the_mean_size": 37.0, "mean_absolute_difference_in_changes_between_members_as_percent_of_their_mean_size": 31.6}, "PBEsol against r²SCAN+rVV10": {"on_each_member's_sign": {"agree": 2, "disagree": 0}, "on_each_pair's_order": {"agree": 1, "disagree": 0}, "mean_difference": -0.045, "mean_absolute_difference_as_percent_of_the_mean_size": 7.6, "mean_absolute_difference_in_changes_between_members_as_percent_of_their_mean_size": 15.8}}}]}